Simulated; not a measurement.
{"formula": "RbCe2S6", "space_group": "Immm", "property": "Bader charges", "method": {"name": "r²SCAN+rVV10, with Bader's analysis of the density", "program": "our DFT code", "known_error": "In our tests on over 100 crystals, our DFT code's and VASP's mean charges of an element differed by 0.01 e in the median, and by about 0.3 e at most, in perchlorates, where our DFT code's match a calculation with all the electrons."}, "notes": ["Sites are numbered by element in the order of the structure's list, and are given only where an element's atoms differ by 0.05 e or more.", "A Bader charge is not an oxidation state: in a salt it's usually smaller, and in an alloy it also counts how the atoms share the space.", "Our own script averages the atoms' charges, and gives any maximum of the density on a bond between two like atoms of a non-metal or metalloid to those atoms.", "Electrons between the atoms, as in an electride, count as an atom's unless the density has a maximum there.", "The remaining notes are on the crystal's structure and ground state.", "r²SCAN leaves the 4f electron of trivalent Ce at the Fermi level, which can make an insulator a metal. A partly filled 4f shell has several states in r²SCAN, and a calculation can end in one that is up to 0.1 eV per atom above the lowest.", "r²SCAN+rVV10 can give a metal moments that are too large, or that the real one lacks, and can choose the wrong order."], "caution": "The crystal's structure or ground state is in some doubt; see the notes after the results.", "structure": {"cell": {"a": 4.086, "b": 5.452, "c": 20.947}, "sites": [["Rb", "2a", 0, 0, 0], ["Ce", "4j", 0.5, 0, 0.3148], ["S", "4i", 0, 0, 0.2232], ["S", "8l", 0, 0.1906, 0.3976]], "relaxed_in": "r²SCAN+rVV10", "starting_structure": "a guess, made by putting other elements into another crystal's structure, and relaxing or resizing it with learned potentials"}, "values": {"mean_charges_e": {"Rb": 0.83, "Ce": 1.92, "S": -0.78}, "charges_of_unlike_sites_e": {"S1": -1.13, "S2": -0.61}, "mean_basin_volumes_Å3": {"Rb": 27.2, "Ce": 18.4, "S": 27.9}}, "ground_state": {"method": "r²SCAN+rVV10", "program": "our DFT code", "energy_above_hull_meV_per_atom": 0, "magnetic_order": "ferromagnetic", "kind_of_order_is_decided_in_this_method": false}, "notes_on_the_results": {"notes": ["The remaining notes are on the crystal's structure and ground state.", "The magnetic order is undecided, since the lowest states are too close to rank with confidence."]}, "run_times": {"this_property": ["Our DFT code, r²SCAN+rVV10 single point with Bader charges (9 atoms, 400 k-points, spin-polarised): 26 s on 16 vCPUs (AMD EPYC)."]}}